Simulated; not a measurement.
{"formula": "Sr2HfTe4", "space_group": "Pbam", "property": "Bader charges", "method": {"name": "r²SCAN+rVV10, with Bader's analysis of the density", "program": "our DFT code", "known_error": "In our tests on over 100 crystals, our DFT code's and VASP's mean charges of an element differed by 0.01 e in the median, and by about 0.3 e at most, in perchlorates, where our DFT code's match a calculation with all the electrons."}, "notes": ["Sites are numbered by element in the order of the structure's list, and are given only where an element's atoms differ by 0.05 e or more.", "A Bader charge is not an oxidation state: in a salt it's usually smaller, and in an alloy it also counts how the atoms share the space.", "Our own script averages the atoms' charges, and gives any maximum of the density on a bond between two like atoms of a non-metal or metalloid to those atoms.", "The values leave out spin–orbit coupling.", "The remaining notes are on the crystal's structure and ground state.", "Without spin–orbit coupling, a narrow gap in r²SCAN+rVV10 of a compound of Sb, Te, Hg or Tl can be too wide as well as too narrow.", "With spin–orbit coupling a gap in r²SCAN+rVV10 is usually too narrow, so it needn't be nearer the real one than the gap without."], "structure": {"cell": {"a": 8.207, "b": 13.351, "c": 4.421}, "sites": [["Sr", "4g", 0.0947, 0.321, 0], ["Hf", "2b", 0, 0, 0.5], ["Te", "4g", 0.2261, 0.0512, 0], ["Te", "4h", 0.1192, 0.7993, 0.5]], "relaxed_in": "r²SCAN+rVV10", "starting_structure": "a guess, made by putting other elements into a known structure and scaling its cell"}, "values": {"mean_charges_e": {"Sr": 1.47, "Hf": 1.92, "Te": -1.22}, "charges_of_unlike_sites_e": {"Te1": -1.17, "Te2": -1.26}, "mean_basin_volumes_Å3": {"Sr": 20.8, "Hf": 15.6, "Te": 46.0}}, "ground_state": {"method": "r²SCAN+rVV10", "program": "our DFT code", "energy_above_hull_meV_per_atom": 86, "magnetic_order": "none"}, "run_times": {"this_property": ["Our DFT code, r²SCAN+rVV10 single point with Bader charges (14 atoms, 72 k-points): 58 s on 4 vCPUs (AMD EPYC)."]}}